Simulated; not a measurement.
{"formula": "Sc3NiIn5", "space_group": "P-62m", "property": "plasma frequency and Fermi velocity", "method": {"name": "r²SCAN", "program": "The DFT code and BoltzTraP2 26.3.1", "known_error": "In our tests on 28 metals, its plasma frequencies missed the measured ones by 13% in the median and were mostly too high, most of all in the magnets Fe and FeSn, at 1.7 and 2.6 times the measured."}, "notes": ["BoltzTraP2 interpolated the bands from 592 irreducible k-points. The sums over the Fermi surface are at 300 K, without spin–orbit coupling. The plasma frequency is Drude's, unscreened. All electrons are taken to have one mean free path λ, which isn't calculated. Correlations that make electrons heavier are left out."], "values": {"plasma_frequency_eV": 2.53, "rms_fermi_velocity_1e5_m_per_s": 3.81, "resistivity_times_mean_free_path_1e-16_ohm_m2": 31.4, "lowest_plasma_frequency_eV": 2.21, "highest_plasma_frequency_eV": 2.67, "resistivity_times_mean_free_path_along_best_axis_1e-16_ohm_m2": 29.3, "resistivity_times_mean_free_path_along_worst_axis_1e-16_ohm_m2": 36.8}, "structure": {"cell": {"a": 7.287, "c": 4.146}, "sites": [["Sc", "3f", 0.3869, 0, 0], ["Ni", "1a", 0, 0, 0], ["In", "2d", "1/3", "2/3", 0.5], ["In", "3g", 0.7607, 0, 0.5]], "relaxed_in": "r²SCAN", "starting_structure": "a guess, made by putting other elements into a known structure and scaling its cell"}, "ground_state": {"method": "r²SCAN", "program": "dft", "energy_above_hull_meV_per_atom": 40, "magnetic_order": "none"}, "notes_on_the_results": {"notes": ["The plasma frequency is 2.67 eV in the ab plane and 2.21 along c, with a root mean square of 2.53. On their own k-mesh, these sums have 0.36 states per eV and atom at the Fermi level.", "The resistivity times λ is 29.3 × 10⁻¹⁶ Ω m² in the ab plane and 36.8 along c, with a harmonic mean of 31.4."]}, "run_times": {"this_property": ["r²SCAN single point with band energies (9 atoms, 360 k-points, bands at 48 k-points): 24 s on 4 vCPUs (AMD EPYC).", "r²SCAN single point with band energies, 6 runs (9 atoms, 360 k-points): from 9 s (bands at 108 k-points) to 29 s (bands at 592 k-points) on 16 vCPUs (AMD EPYC), summing to 1.9 min.", "BoltzTraP2, band interpolation and Boltzmann transport, 4 runs (9 atoms, 8 bands): from 4 s (48 irreducible k-points) to 6 s (592 irreducible k-points) on 4 vCPUs, summing to 19 s.", "Together these used 33 vCPU-minutes."]}}